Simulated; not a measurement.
{"formula": "ZrAl", "space_group": "Cmcm", "property": "orbital make-up of the electronic states", "method": {"name": "r²SCAN, with Löwdin's projections of the states", "program": "our DFT code", "known_error": "In our tests on 61 crystals, our DFT code and VASP agreed within 0.05 eV on a centre and 1 point on a share nine times in ten, but another choice of orbitals often changes a share by 10 to 60% of itself, and typically moves a centre by 0.1 eV, or by 0.3 for an early metal's d and 0.7 for a metal's p."}, "notes": ["Our DFT code projects the states on free atoms' orbitals, made orthogonal by Löwdin's method, and our own script averages over energy, so counts and shares are approximate.", "A shell's centre is the mean energy of the middle 80% of its filled states, over all its element's atoms, and its marks are the means around their 10% and 90% points. Its count includes its share of the bonds, so a formally empty shell has one too.", "Energies are from the Fermi level, and states are counted down to −17 eV. A shell may have gaps between its marks, so its centre is a mean and needn't be a level. Weight in a distant band can pull a mark far out, and the centre too.", "Densities of states are of both spins, and are converged to about 5%, except beside narrow peaks and in dips. Those at the Fermi level are averaged over about 0.1 eV, so beside a steep edge they take in its tail.", "The rest of the states lies in shells that aren't named, such as most elements' outer s, or in no orbital, as between the atoms. Most metals' empty p shells aren't projected on, so their neighbours' counts and shares take in part of that weight.", "The remaining notes are on the crystal's structure and ground state.", "A crystal with this formula and space group has been made, but this one began from another, predicted structure, and needn't have the same arrangement of atoms."], "caution": "The crystal's structure or ground state is in some doubt; see the notes after the results.", "structure": {"cell": {"a": 3.369, "b": 10.904, "c": 4.274}, "sites": [["Zr", "4c", 0, 0.1592, 0.25], ["Al", "4c", 0, 0.4289, 0.25]], "relaxed_in": "r²SCAN", "starting_structure": "a guess, made by putting other elements into a known structure and scaling its cell"}, "values": {"filled_shells": {"Zr 4d": {"electrons_per_atom": 3.1, "centre_eV": -1.4, "lower_mark_eV": -4.2, "upper_mark_eV": -0.2}, "Al 3p": {"electrons_per_atom": 2.3, "centre_eV": -2.43, "lower_mark_eV": -5.7, "upper_mark_eV": -0.6}}, "states_at_the_fermi_level_per_eV_per_atom": 0.58, "mean_states_per_eV_per_atom_in_ranges_from_the_fermi_level": {"−1.5 to 0 eV": 0.91, "−0.3 to 0 eV": 0.88, "0 to 0.3 eV": 0.45, "0 to 1.5 eV": 0.48}, "shares_at_the_fermi_level_percent": {"Zr 4d": 80, "Al 3p": 14, "the rest": 6}, "states_at_the_fermi_level_per_eV_per_atom_of_its_element": {"Zr 4d": 0.93, "Al 3p": 0.17}}, "ground_state": {"method": "r²SCAN", "program": "our DFT code", "energy_above_hull_meV_per_atom": 22, "magnetic_order": "none"}, "notes_on_the_results": {"notes": ["Within 1.5 eV of the Fermi level the density of states, per eV and atom and averaged over about 0.1 eV, is highest (1.41) at −0.35 eV. It stays above half of that from −0.72 to −0.08 eV. Within 1.5 eV of the Fermi level it is lowest (0.37) at +0.40 eV.", "The remaining notes are on the crystal's structure and ground state.", "The crystal's relaxation moved far from the starting structure.", "Learned potentials relaxed some other structures of this formula and put them higher, and DFT didn't calculate them, so one may still be lower."]}, "run_times": {"this_property": ["Our DFT code, r²SCAN single point with density of states (4 atoms, 968 k-points, 6,000-point k-mesh for the density of states): 10 s on 16 vCPUs (AMD EPYC)."]}}